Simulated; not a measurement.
{"property": "segregation of a dopant, solute or vacancy to a planar fault", "host": "GaN", "host_structure": "wurtzite", "fault": "I2 stacking fault on (0 0 0 1)", "guest": "In on a site of Ga, neutral", "series": ["Guests on sites of Ga at the I2 stacking fault on (0 0 0 1) in wurtzite GaN"], "definition": "A segregation energy is that of the cell with the guest at a site, less that with it at the reference, 12.6 Å from the fault's middle. A negative one means that the fault binds the guest. The record is for this charge alone, which needn't be the stable one.", "method": "r²SCAN, with plane waves and PAW, in a fixed periodic cell of 240 sites, in which the faults lie 26 Å apart and the guest 11.0 Å from its images. The learned potential PET-MAD, which knows no charge, relaxed 24 starts, with the guest or its neighbours pushed off each site. r²SCAN relaxed every atom, from each ideal site, shaken and without symmetry. The plane waves faded out smoothly about a cutoff of 510 eV, with Gaussian smearing of 0.01 eV, and energies are taken to zero width. The k-mesh was 2×2×1, shifted off Γ. The DFT code's search for lower electronic states ran on each final structure, and included magnetic ones. HSE06 and PBEsol repeated the main sites as single points on r²SCAN's structures, at 480 and 480 eV. The structures were scaled by 1.000 for PBEsol, which brings the pure host to that functional's own volume. There is no spin–orbit coupling, and no vibration or temperature. Neighbours are listed out to 2.37 Å, or to 1.22 times the nearest one's distance if that is more.", "known_errors": "No segregation energy has been checked against a measurement. Wider or longer cells moved ten guests' energies by 0.003 eV (3%) on average, and at most by 0.019. A search with about three times the starts, and harder shakes, changed one of 32 cases drawn at random by over 0.01 eV: an interstitial H, by 0.08. None of those guests had a lone pair.", "segregation_energy_on_the_site_nearest_the_fault's_middle_eV": {"r2SCAN": 0.008, "HSE06": -0.001, "PBEsol": 0.007}, "agreement": "Every method is within 0.01 of zero.", "lowest_site_near_the_fault": {"height_ang": -2.28, "segregation_energy_eV": {"r2SCAN": -0.001, "HSE06": -0.005, "PBEsol": 0.0}}, "sites": [{"height_ang": 0.32, "segregation_energy_eV": {"r2SCAN": 0.008, "HSE06": -0.001, "PBEsol": 0.007}, "r2SCAN": {"without_the_guest": {"stacking": "cubic", "neighbours_ang": "3 N at 1.947, 1 N at 1.954", "bader_charge_e": 1.66}, "neighbours_ang": "3 N at 2.105, 1 N at 2.116", "move_off_the_site_ang": 0.0, "bader_charge_e": 1.56, "gap_on_a_mesh_that_misses_the_band_edges_eV": 2.95}}, {"height_ang": -2.28, "segregation_energy_eV": {"r2SCAN": -0.001, "HSE06": -0.005, "PBEsol": 0.0}, "r2SCAN": {"without_the_guest": {"stacking": "cubic", "neighbours_ang": "3 N at 1.946, 1 N at 1.954", "bader_charge_e": 1.66}, "neighbours_ang": "3 N at 2.106, 1 N at 2.117", "move_off_the_site_ang": 0.0, "bader_charge_e": 1.58, "gap_on_a_mesh_that_misses_the_band_edges_eV": 2.95}}, {"height_ang": 2.92, "segregation_energy_eV": {"r2SCAN": 0.011}, "r2SCAN": {"without_the_guest": {"stacking": "hexagonal", "neighbours_ang": "3 N at 1.947, 1 N at 1.952", "bader_charge_e": 1.66}, "neighbours_ang": "3 N at 2.106, 1 N at 2.114", "move_off_the_site_ang": 0.0, "bader_charge_e": 1.56, "gap_on_a_mesh_that_misses_the_band_edges_eV": 2.96}}, {"height_ang": -4.87, "segregation_energy_eV": {"r2SCAN": 0.001}, "r2SCAN": {"without_the_guest": {"stacking": "hexagonal", "neighbours_ang": "3 N at 1.947, 1 N at 1.952", "bader_charge_e": 1.67}, "neighbours_ang": "3 N at 2.106, 1 N at 2.115", "move_off_the_site_ang": 0.0, "bader_charge_e": 1.58, "gap_on_a_mesh_that_misses_the_band_edges_eV": 2.96}}, {"height_ang": 10.69, "segregation_energy_eV": {"r2SCAN": 0.0}, "r2SCAN": {"without_the_guest": {"stacking": "hexagonal", "neighbours_ang": "3 N at 1.946, 1 N at 1.952", "bader_charge_e": 1.67}, "neighbours_ang": "3 N at 2.106, 1 N at 2.115", "move_off_the_site_ang": 0.01, "bader_charge_e": 1.58, "gap_on_a_mesh_that_misses_the_band_edges_eV": 3.0}}, {"height_ang": -12.64, "role": "the reference", "stands_at_eV": 0.0, "r2SCAN": {"without_the_guest": {"stacking": "hexagonal", "neighbours_ang": "3 N at 1.946, 1 N at 1.952", "bader_charge_e": 1.67}, "neighbours_ang": "3 N at 2.106, 1 N at 2.115", "move_off_the_site_ang": 0.01, "bader_charge_e": 1.58, "gap_on_a_mesh_that_misses_the_band_edges_eV": 3.0}}], "change_in_the_fault's_energy_for_each_percent_of_those_sites_mJ_per_m2": {"about": "It's an estimate for dilute guests spread at random, with no segregation. One part sums the energies on the 4 atomic planes of Ga nearest the fault, and is uncertain by about 0.4, from the reference alone. The other is from the fault's own stress, as each per cent changes the lattice by +0.11%, taken as alike along all axes.", "r2SCAN": 0.8, "its_parts": {"from_the_sites": 0.3, "from_the_lattice": 0.4}}, "relaxation_volume_at_the_reference_from_the_cell's_pressure_r2SCAN_ang3": 7.5, "clean_fault_r2SCAN": {"energy_mJ_per_m2": 52.3, "expansion_along_the_normal_ang": 0.009, "volume_for_each_site_ang3": 11.38}, "perfect_crystal_r2SCAN": {"space_group": "P6_3mc (186)", "unstrained_cell_to_which_the_indices_refer": {"a_ang": 3.184, "b_ang": 3.184, "c_ang": 5.184, "alpha": 90.0, "beta": 90.0, "gamma": 120.0}, "bulk_modulus_at_fixed_shape_and_sites_GPa": 197, "unstrained_gap_eV": 2.37}, "structures_r2SCAN": {"about": "The atoms are those nearest the guest, in Å from it, with z along the fault's normal.", "cell_ang": [[9.551, -5.514, 0.0], [0.0, 11.029, 0.0], [-1.592, -0.919, 25.93]], "at_a_height_of_0.32_ang": ["In 0.000 0.000 0.000", "N -1.721 -0.994 -0.696", "N 0.000 1.987 -0.696", "N 1.721 -0.994 -0.696", "N 0.000 0.000 2.116", "Ga 1.606 2.794 -0.002", "Ga 3.223 -0.006 -0.002", "Ga -1.616 -2.788 -0.002", "Ga 1.617 -2.788 -0.002", "Ga -3.223 -0.006 -0.002", "Ga -1.606 2.794 -0.002", "Ga -1.617 -0.934 -2.630", "Ga 0.000 1.867 -2.630", "Ga 1.617 -0.934 -2.630", "Ga 1.610 0.929 2.638", "Ga 0.000 -1.859 2.638", "Ga -1.610 0.929 2.638"], "at_the_reference": ["In 0.000 0.000 0.000", "N -1.723 -0.995 -0.690", "N 1.723 -0.995 -0.690", "N 0.000 1.990 -0.690", "N 0.000 0.000 2.115", "N 0.000 0.000 -3.209", "Ga -1.619 -0.934 -2.620", "Ga 1.618 -0.934 -2.620", "Ga 0.000 1.869 -2.620", "Ga 1.604 2.795 0.003", "Ga 3.223 -0.008 0.003", "Ga -1.619 -2.787 0.003", "Ga 1.618 -2.787 0.003", "Ga -3.223 -0.008 0.003", "Ga -1.604 2.795 0.003", "Ga -1.610 -0.929 2.638", "Ga 1.609 -0.929 2.639", "Ga 0.000 1.859 2.638"]}, "run_times": ["r²SCAN relaxation of the perfect crystal, in the DFT code (4 atoms): 12 s on 8 vCPUs (AMD EPYC).", "r²SCAN relaxation of a fault, with single points of it and of the perfect crystal, in the DFT code (20 atoms): 42 s on 16 vCPUs (AMD EPYC).", "a search of a guest's sites and forms on the learned potential PET-MAD (240 atoms): 161 s on 16 vCPUs (AMD EPYC).", "r²SCAN runs of the wide cell without a guest, in the DFT code, 2 runs (240 atoms): 33 to 125 s each on 16 vCPUs (AMD EPYC).", "r²SCAN relaxation and single point of a guest at one site, in the DFT code, 6 runs (240 atoms): 503 to 1,285 s each on 16 vCPUs (AMD EPYC, Intel Xeon).", "HSE06 single points on r²SCAN's structures, in the DFT code (240 atoms): 3,679 s on 32 vCPUs (AMD EPYC 9755).", "PBEsol search for the perfect crystal's volume, in the DFT code (4 atoms): 4 s on 8 vCPUs (AMD EPYC).", "PBEsol single points on r²SCAN's structures, in the DFT code, 3 runs (240 atoms): 233 to 254 s each on 16 vCPUs (Intel Xeon 6975P-C)."]}